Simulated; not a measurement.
{"material": "P6₃/mmc InGaO₃(11-20) on Pm-3m RbGeI₃(100)", "family": "junctions of semiconductors and insulators", "design": {"substrate": "RbGeI3", "film": "InGaO3", "fit": 1}, "method": "One abrupt interface between two stoichiometric slabs in vacuum, at 0 K, with the film strained to the substrate. Indices are on the axes of each space group's standard setting. Each crystal was relaxed beforehand in r²SCAN+rVV10 in VASP. The learned potential PET-MAD ranked its faces and endings, and with D3 chose the arrangement, and but for magnetic metals and some other magnets set the film's thinning and inner displacements and each slab's far face, which DFT holds as they are. r²SCAN+rVV10 in our DFT code (PAW, 480 eV, dipole correction) relaxed up to 6 Å on each side of the interface, and the same atoms of each slab alone, for up to three pairs of endings. The values are those of the pair with the highest work of separation less the cost of its two cuts, which is the potential's less what the bare slabs gain in DFT. A further search with PET-MAD and D3 then tried RbGeI₃(100) with further neutral cuts. Its best pair of endings was relaxed in the same way, with its next if that was within 0.5 J/m², unless the potential put them over 1.5 J/m² behind the first search's best. They're ranked against single points of the first search's leading pair on that build, whose relaxed bare film they use where they share it. In that ranking the cuts' costs are from the bare slabs' DFT energies. Any lead of under 0.4 J/m² then counts as a tie, as does one against a further pair that rests on the cost of a slab whose two faces are unlike. Band edges are those of the unstrained bulk crystals in HSE06, plus any spin–orbit shift, lined up by the atoms' potentials in each slab's middle, and followed to the interface along any field there. The spin–orbit shifts of RbGeI₃ and InGaO₃ are from r²SCAN in VASP. A bare slab's levels follow its field only until a band edge reaches the Fermi level, but the dipole follows it all the way, as the joined cell's levels do.", "check_against_measurements": {"summary": "The valence offsets were compared with published measurements on 103 pairs, whatever face was measured, and the conduction offsets on 40, many of them derived from measured gaps. They were 0.91 and 0.93 eV off (root mean square). Half of the valence offsets were within 0.38 eV, but 19 missed by over 1 eV, and the worst by 3.9 eV. Sorted afterwards, those with a face that is said to be made neutral by a partly filled plane, or with a warning of a field, did no better than predicting no change, and those with a gap of over 6 eV were about 1.2 eV off. The work and the dipole are unchecked. About a fifth of the library was added after this comparison: most of its magnets, ordered alloys and semimetals, every crystal of over 24 atoms, and those with Pr, Nd or a noble gas.", "properties": {"valence offset": {"bar": "missed, with a mean error in a change of 0.92 eV, against a bar of 0.35 and 1.76 for predicting no change", "least_change_taken_as_resolved": "0.95 eV"}, "conduction offset": {"bar": "missed, with a mean error in a change of 0.70 eV, against a bar of 0.35 and 1.42 for predicting no change", "least_change_taken_as_resolved": "0.95 eV"}}}, "warnings": ["Nothing tests how far the two crystals would react in time, or whether this interface could be grown. Other faces, endings or oxygen contents can give very different values."], "caution": "Some of these results are doubtful; see the notes after them.", "substrate": {"formula": "RbGeI3", "space_group": "Pm-3m", "lattice_lengths_A": [5.826, 5.826, 5.826], "face": "(100)", "cells_in_the_ending": 2, "outer_planes_before_relaxing": "Ge₂I₄, Rb₂I₂ at 2.9 Å", "on_the_relaxed_bare_face": "each element's outermost atom lies at a depth of 0.0 Å for I, 0.6 Å for Ge and 2.6 Å for Rb", "hse06_gap_eV": 0.36, "r2scan_rvv10_gap_without_spin_orbit_coupling_eV": 0.32, "spin_orbit_coupling_included": true, "bare_ionisation_energy_eV": null, "bare_electron_affinity_eV": null}, "film": {"formula": "InGaO3", "space_group": "P6_3/mmc", "lattice_lengths_A": [3.322, 3.322, 12.027], "face": "(11-20)", "cells_in_the_ending": 1, "outer_planes_before_relaxing": "In₂Ga₂O₆, In₂Ga₂O₆ at 1.7 Å", "on_the_relaxed_bare_face": "each element's outermost atom lies at a depth of 0.0 Å for O, 0.2 Å for In and 0.3 Å for Ga", "note": "The lattice lengths are the unstrained crystal's, and the bare levels the strained film's.", "hse06_gap_eV": 3.29, "r2scan_rvv10_gap_without_spin_orbit_coupling_eV": 2.2, "spin_orbit_coupling_included": true, "bare_ionisation_energy_eV": 7.17, "bare_electron_affinity_eV": 3.88}, "fit": "1 cell of InGaO₃(11-20) on 2 of RbGeI₃(100), with [1-100] along [001], in 67.9 Å² and 150 atoms; the film is strained by +1.3% and −3.1% in the plane and +1.1% along its normal", "values": {"valence_offset_eV": -4.4, "conduction_offset_eV": -1.47, "work_of_separation_J_per_m2": 1.13, "shortest_distance_across_A": 2.0, "interface_dipole_eV": -2.44, "alignment": "a broken gap (type III), with the lower conduction edge in InGaO₃ and the higher valence edge in RbGeI₃"}, "standard_errors": {"valence_offset_eV": 0.2, "conduction_offset_eV": 0.2, "interface_dipole_eV": 0.2}, "definitions": {"valence_offset_eV": "The film's valence edge less the substrate's.", "conduction_offset_eV": "The film's conduction edge less the substrate's.", "work_of_separation_J_per_m2": "The energy to part the interface into two relaxed slabs, with the film still strained.", "shortest_distance_across_A": "The shortest distance between an atom of the substrate and one of the film.", "interface_dipole_eV": "How far joining raises the film's levels against the substrate's, from where a common vacuum level puts them.", "standard_errors": "Rough allowances for tied endings, a field in a slab, charge in r²SCAN's bands or a semimetal's gap on the k-mesh. They aren't statistical, and leave out the method's own error."}, "search": ["the learned potential PET-MAD, with D3's dispersion, relaxed 32 placings in its first search and 32 more in its further one, and has a work of separation of 1.17 J/m² for the reported placing", "RbGeI₃ ends, before relaxing and in 2 cells of its face, in Ge₂I₄, Rb₂I₂ at 2.9 Å", "InGaO₃ ends, before relaxing and in one cell of its face, in In₂Ga₂O₆, In₂Ga₂O₆ at 1.7 Å"], "other_endings": ["in the same functional, on the earlier build, with RbGeI₃ ending in GeI₂, Rb₂I₂ at 2.9 Å, which ranks 0.52 J/m² behind: valence offset −3.97 eV, conduction offset −1.04 eV, dipole −1.97 eV and work of separation 0.64 J/m², with a bare ionisation energy of 5.21 eV for RbGeI₃ and O–Ge nearest across (its joined cell's furthest atom, of I, moved 1.10 Å; less sure, for charge in r²SCAN's own bands, a rearranged bare slab and a slab that may have changed form)", "in the potential alone with RbGeI₃ ending in Rb₂I₂, Ge₂I₄ at 2.9 Å, from a further search, which ranks 0.73 J/m² behind there; it didn't go on to DFT"], "bonding": "shortest distance across 2.00 Å (O–Ge, the film's atom first); contacts within 1.17 times their covalent radii and 0.7 Å of both atoms' shortest: O–Ge 5.9 per nm² at 2.00–2.06 Å, Ga–I 2.9 per nm² at 2.66 Å, In–I 2.9 per nm² at 2.81 Å", "structure": {"cell_A": [[0.0, 5.826, 0.0], [-11.652, 0.0, 0.0], [0.0, 0.0, 53.76]], "symbols": "Rb I Rb I Ge I I Ge I I Rb I Rb I Ge I I Ge I I Rb I Rb I Ge I I Ge I I Rb I Rb I Ge I I Ge I I In In Ga Ga O O O O O O In In Ga Ga O O O O O O In In Ga Ga O O O O O O In In Ga Ga O O O O O O In In Ga Ga O O O O O O In In Ga Ga O O O O O O In In Ga Ga O O O O O O In In Ga Ga O O O O O O In In Ga Ga O O O O O O In In Ga Ga O O O O O O In In Ga Ga O O O O O O", "substrate_atoms": 40, "positions_from_the_learned_potential_A": [[-11.65, 5.82, 7.68], [-2.93, 2.91, 6.93], [-5.82, 5.82, 7.69], [-8.76, 2.91, 6.93], [-2.94, 2.9, 9.8], [-0.0, 2.91, 10.05], [-2.91, 5.82, 10.05], [-8.76, 2.91, 9.8], [-5.83, 2.91, 10.05], [-8.74, 0.0, 10.05], [0.0, 0.0, 12.96], [-2.91, 2.91, 12.96], [-5.83, 0.0, 12.96], [-8.74, 2.91, 12.96], [-2.91, 2.91, 15.88], [0.0, 2.91, 15.88], [-2.91, 0.0, 15.88], [-8.74, 2.91, 15.88], [-5.83, 2.91, 15.88], [-8.74, 0.0, 15.88], [0.0, 0.0, 18.79], [-2.91, 2.91, 18.79], [-5.83, 0.0, 18.79], [-8.74, 2.91, 18.79], [-2.91, 2.91, 21.7], [0.0, 2.91, 21.7], [-2.91, 0.0, 21.7], [-8.74, 2.91, 21.7], [-5.83, 2.91, 21.7], [-8.74, 0.0, 21.7], [-11.65, 5.74, 24.38], [-2.91, 2.89, 24.56], [-5.82, 0.09, 24.37], [-8.74, 2.93, 24.57], [-2.92, 2.82, 28.42], [-11.62, 2.72, 27.6], [-2.83, 5.75, 27.25], [-8.75, 3.01, 28.42], [-5.79, 3.11, 27.6], [-8.66, 0.08, 27.25], [-2.59, 0.04, 46.63], [-8.42, 5.8, 46.63], [-11.64, 4.22, 46.55], [-5.81, 1.61, 46.55], [-0.35, 0.23, 46.71], [-6.17, 5.61, 46.7], [-1.83, 3.89, 46.83], [-3.96, 1.65, 46.83], [-7.66, 1.94, 46.83], [-9.79, 4.19, 46.83], [-3.04, 2.92, 45.2], [-8.87, 2.91, 45.2], [-0.01, 1.09, 45.07], [-5.83, 4.74, 45.07], [-11.51, 3.01, 45.08], [-5.69, 2.82, 45.08], [-1.94, 1.15, 44.91], [-3.9, 4.88, 45.17], [-7.76, 4.69, 44.91], [-9.73, 0.96, 45.17], [-2.99, 0.02, 43.38], [-8.81, 5.82, 43.39], [-0.03, 3.93, 43.37], [-5.86, 1.91, 43.37], [-11.61, 0.05, 43.42], [-5.78, 5.79, 43.42], [-1.94, 3.93, 43.45], [-3.95, 1.96, 43.37], [-7.77, 1.91, 43.45], [-9.77, 3.88, 43.37], [-2.93, 2.92, 41.73], [-8.76, 2.92, 41.73], [-0.02, 0.98, 41.73], [-5.85, 4.86, 41.73], [-0.02, 2.92, 41.73], [-5.85, 2.92, 41.73], [-1.94, 0.99, 41.73], [-3.93, 4.85, 41.73], [-7.76, 4.87, 41.73], [-9.76, 0.96, 41.73], [-2.93, 0.01, 40.05], [-8.76, 0.0, 40.05], [-0.02, 3.89, 40.05], [-5.85, 1.95, 40.05], [-0.02, 0.0, 40.05], [-5.85, 0.01, 40.05], [-1.94, 3.9, 40.05], [-3.93, 1.94, 40.05], [-7.76, 1.96, 40.05], [-9.76, 3.88, 40.05], [-2.93, 2.92, 38.37], [-8.76, 2.92, 38.37], [-0.02, 0.98, 38.37], [-5.85, 4.86, 38.37], [-0.02, 2.92, 38.37], [-5.85, 2.92, 38.37], [-1.94, 0.99, 38.37], [-3.93, 4.85, 38.37], [-7.76, 4.87, 38.37], [-9.76, 0.96, 38.37], [-2.93, 0.01, 36.69], [-8.76, 0.0, 36.69], [-0.02, 3.89, 36.69], [-5.85, 1.95, 36.69], [-0.02, 0.0, 36.69], [-5.85, 0.01, 36.69], [-1.94, 3.9, 36.69], [-3.93, 1.94, 36.69], [-7.76, 1.96, 36.69], [-9.76, 3.88, 36.69], [-2.93, 2.92, 35.02], [-8.76, 2.92, 35.02], [-0.02, 0.98, 35.02], [-5.85, 4.86, 35.01], [-0.02, 2.92, 35.02], [-5.85, 2.92, 35.01], [-1.94, 0.99, 35.02], [-3.93, 4.85, 35.02], [-7.76, 4.87, 35.02], [-9.76, 0.96, 35.01], [-2.96, 0.02, 33.37], [-8.78, 5.81, 33.36], [-0.05, 3.9, 33.36], [-5.87, 1.94, 33.36], [-11.63, 0.01, 33.34], [-5.8, 0.0, 33.34], [-1.95, 3.9, 33.27], [-3.96, 1.95, 33.38], [-7.77, 1.94, 33.27], [-9.79, 3.88, 33.39], [-3.1, 2.92, 31.69], [-8.93, 2.91, 31.69], [-0.01, 0.96, 31.67], [-5.83, 4.87, 31.67], [-11.49, 2.92, 31.62], [-5.67, 2.92, 31.62], [-1.93, 1.12, 31.79], [-3.89, 4.95, 31.55], [-7.76, 4.71, 31.79], [-9.72, 0.89, 31.55], [-2.57, 5.82, 30.07], [-8.4, 0.02, 30.07], [-11.65, 3.92, 30.0], [-5.82, 1.91, 30.01], [-0.36, 5.73, 30.15], [-6.19, 0.11, 30.15], [-2.02, 3.68, 29.93], [-3.85, 1.82, 29.89], [-7.84, 2.16, 29.93], [-9.67, 4.01, 29.89]], "relaxed_positions_A": [[-11.65, 5.82, 7.68], [-2.93, 2.91, 6.93], [-5.82, 5.82, 7.69], [-8.76, 2.91, 6.93], [-2.94, 2.9, 9.8], [-0.0, 2.91, 10.05], [-2.91, 5.82, 10.05], [-8.76, 2.91, 9.8], [-5.83, 2.91, 10.05], [-8.74, 0.0, 10.05], [0.0, 0.0, 12.96], [-2.91, 2.91, 12.96], [-5.83, 0.0, 12.96], [-8.74, 2.91, 12.96], [-2.91, 2.91, 15.88], [0.0, 2.91, 15.88], [-2.91, 0.0, 15.88], [-8.74, 2.91, 15.88], [-5.83, 2.91, 15.88], [-8.74, 0.0, 15.88], [0.0, 0.0, 18.79], [-2.91, 2.91, 18.79], [-5.83, 0.0, 18.79], [-8.74, 2.91, 18.79], [-2.91, 2.91, 21.7], [0.0, 2.91, 21.7], [-2.91, 0.0, 21.7], [-8.74, 2.91, 21.7], [-5.83, 2.91, 21.7], [-8.74, 0.0, 21.7], [-11.65, 5.74, 24.25], [-2.91, 2.89, 24.62], [-5.82, 0.09, 24.25], [-8.74, 2.93, 24.62], [-2.91, 2.83, 28.39], [-11.62, 2.68, 27.65], [-2.83, 5.75, 27.27], [-8.74, 3.01, 28.39], [-5.79, 3.15, 27.65], [-8.65, 0.08, 27.27], [-2.6, 0.04, 46.63], [-8.42, 5.8, 46.63], [-11.64, 4.22, 46.55], [-5.82, 1.61, 46.55], [-0.35, 0.23, 46.71], [-6.17, 5.6, 46.71], [-1.84, 3.89, 46.84], [-3.96, 1.65, 46.83], [-7.66, 1.94, 46.84], [-9.79, 4.19, 46.83], [-3.04, 2.92, 45.21], [-8.87, 2.91, 45.21], [-0.01, 1.09, 45.07], [-5.83, 4.74, 45.07], [-11.52, 3.01, 45.08], [-5.69, 2.82, 45.08], [-1.94, 1.15, 44.91], [-3.9, 4.88, 45.17], [-7.76, 4.69, 44.91], [-9.73, 0.95, 45.17], [-2.99, 0.02, 43.39], [-8.81, 5.81, 43.39], [-0.03, 3.93, 43.38], [-5.86, 1.91, 43.37], [-11.61, 0.05, 43.43], [-5.78, 5.79, 43.43], [-1.95, 3.92, 43.46], [-3.95, 1.96, 43.37], [-7.77, 1.91, 43.46], [-9.77, 3.87, 43.37], [-2.93, 2.92, 41.74], [-8.76, 2.92, 41.74], [-0.02, 0.98, 41.74], [-5.85, 4.86, 41.73], [-0.02, 2.92, 41.74], [-5.85, 2.92, 41.73], [-1.94, 0.99, 41.74], [-3.93, 4.85, 41.74], [-7.76, 4.87, 41.74], [-9.76, 0.96, 41.74], [-2.93, 0.01, 40.06], [-8.76, 0.0, 40.06], [-0.02, 3.89, 40.06], [-5.85, 1.95, 40.06], [-0.02, 0.0, 40.06], [-5.85, 0.01, 40.06], [-1.94, 3.9, 40.06], [-3.93, 1.93, 40.06], [-7.76, 1.96, 40.06], [-9.76, 3.88, 40.06], [-2.93, 2.92, 38.38], [-8.76, 2.92, 38.38], [-0.02, 0.98, 38.38], [-5.85, 4.86, 38.38], [-0.02, 2.92, 38.38], [-5.85, 2.92, 38.38], [-1.94, 0.99, 38.38], [-3.93, 4.85, 38.38], [-7.76, 4.87, 38.38], [-9.76, 0.96, 38.38], [-2.93, 0.01, 36.7], [-8.76, 0.0, 36.7], [-0.02, 3.89, 36.7], [-5.85, 1.95, 36.7], [-0.02, 0.0, 36.7], [-5.85, 0.01, 36.7], [-1.94, 3.9, 36.7], [-3.93, 1.93, 36.7], [-7.76, 1.96, 36.7], [-9.76, 3.88, 36.7], [-2.93, 2.92, 35.02], [-8.76, 2.92, 35.02], [-0.02, 0.98, 35.02], [-5.85, 4.86, 35.02], [-0.02, 2.92, 35.02], [-5.85, 2.92, 35.02], [-1.94, 0.99, 35.02], [-3.93, 4.85, 35.02], [-7.76, 4.87, 35.02], [-9.76, 0.96, 35.02], [-2.96, 0.02, 33.36], [-8.79, 5.82, 33.35], [-0.05, 3.9, 33.34], [-5.87, 1.94, 33.34], [-11.64, 0.01, 33.36], [-5.8, -0.0, 33.35], [-1.95, 3.9, 33.29], [-3.97, 1.95, 33.4], [-7.77, 1.94, 33.3], [-9.79, 3.89, 33.4], [-3.11, 2.92, 31.68], [-8.93, 2.92, 31.68], [-0.01, 0.96, 31.67], [-5.83, 4.87, 31.67], [-11.5, 2.92, 31.64], [-5.67, 2.92, 31.64], [-1.93, 1.12, 31.81], [-3.9, 4.95, 31.57], [-7.76, 4.72, 31.81], [-9.72, 0.89, 31.57], [-2.57, 5.82, 30.07], [-8.4, 0.01, 30.07], [-11.65, 3.92, 30.0], [-5.82, 1.91, 30.0], [-0.36, 5.72, 30.18], [-6.19, 0.12, 30.18], [-2.01, 3.67, 29.95], [-3.85, 1.82, 29.92], [-7.83, 2.16, 29.95], [-9.68, 4.01, 29.92]], "largest_force_eV_per_A": 0.018}, "notes_on_the_results": {"warnings": ["The slab of RbGeI₃ carries a field, by which its levels are put 0.20 eV higher at the interface than in its middle. The values are less sure for that.", "In r²SCAN's narrower gaps the two crystals' bands overlap, so charge that passes between them may make the offsets too small.", "The comparison with measurements was made on an earlier build than this pair's runs, and wasn't repeated on theirs."], "why_null": "Values of bare_ionisation_energy_eV and bare_electron_affinity_eV that aren't known to be sound are left out."}, "run_times": ["structure search with the learned potential PET-MAD and D3 (150 atoms): 717 s on 16 vCPUs (AMD EPYC).", "r²SCAN+rVV10 potentials and edges of a bulk crystal in our DFT code, 2 runs (5 to 10 atoms): 6 to 12 s each on 16 vCPUs (AMD EPYC, Intel Xeon).", "HSE06 band edges of a bulk crystal in our DFT code, 2 runs (5 to 10 atoms): 8 to 18 s each on 16 vCPUs (AMD EPYC).", "r²SCAN+rVV10 relaxation of a slab in our DFT code, 3 runs (40 to 150 atoms): 79 to 538 s each on 16 vCPUs (AMD EPYC).", "r²SCAN+rVV10 single point of a slab in our DFT code, 3 runs (40 to 150 atoms): 24 to 160 s each on 16 vCPUs (AMD EPYC).", "structure search with the learned potential PET-MAD and D3 (150 atoms): 569 s on 16 vCPUs (AMD EPYC).", "r²SCAN+rVV10 single point of a slab in our DFT code, 2 runs (150 atoms): 169 to 181 s each on 16 vCPUs (Intel Xeon).", "r²SCAN+rVV10 single point of a slab in our DFT code, 3 runs (40 to 110 atoms): 36 to 145 s each on 8 vCPUs (AMD EPYC, Intel Xeon).", "potentials and band edges of a bulk crystal in our DFT code, in r²SCAN+rVV10, 2 runs (5 to 10 atoms): 4 to 6 s each on 16 vCPUs (Intel Xeon).", "r²SCAN+rVV10 relaxation of a slab in our DFT code (150 atoms): 253 s on 32 vCPUs (Intel Xeon).", "r²SCAN+rVV10 relaxation of a slab in our DFT code (40 atoms): 84 s on 16 vCPUs (Intel Xeon).", "energies of bare slabs, with their faces cut and relaxed, in the learned potential PET-MAD with D3 (40 atoms): 23 s on 4 vCPUs (Intel Xeon).", "HSE06 band edges of RbGeI₃, at listed points and over the zone, in our DFT code (5 atoms): 13 s on 16 vCPUs (Intel Xeon).", "HSE06 band edges of InGaO₃, at listed points and over the zone, in our DFT code (10 atoms): 13 s on 16 vCPUs (AMD EPYC)."]}